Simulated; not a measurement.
{"formula": "FrSbO(OH)4", "space_group": "P-1", "property": "Bader charges", "method": {"name": "r²SCAN, with Bader's analysis of the density", "program": "our DFT code", "known_error": "In our tests on over 100 crystals, our DFT code's and VASP's mean charges of an element differed by 0.01 e in the median, and by about 0.3 e at most, in perchlorates, where our DFT code's match a calculation with all the electrons."}, "notes": ["A Bader charge is not an oxidation state: in a salt it's usually smaller, and in an alloy it also counts how the atoms share the space.", "Our own script averages the atoms' charges, and gives any maximum of the density on a bond between two like atoms of a non-metal or metalloid to those atoms.", "The values leave out spin–orbit coupling.", "The remaining notes are on the crystal's structure and ground state.", "Nearly all the compounds of Fr from which the hull is built are copies of like elements' compounds, so a missing competing phase is likelier than usual.", "The gap in r²SCAN is typically 20 to 30% too narrow, by our tests."], "structure": {"cell": {"a": 6.631, "b": 6.649, "c": 7.553, "alpha": 88.82, "beta": 109.73, "gamma": 113.04}, "sites": [["Fr", "2i", 0.1661, 0.0062, 0.2897], ["Sb", "2i", 0.4579, 0.6271, 0.139], ["O", "2i", 0.2196, 0.5472, 0.261], ["O", "2i", 0.2511, 0.7261, 0.9303], ["O", "2i", 0.3196, 0.3259, 0.9973], ["O", "2i", 0.3382, 0.4614, 0.6363], ["O", "2i", 0.3757, 0.0698, 0.7296], ["H", "2i", 0.0873, 0.6189, 0.8749], ["H", "2i", 0.2836, 0.5514, 0.6909], ["H", "2i", 0.2785, 0.5162, 0.3917], ["H", "2i", 0.3465, 0.9579, 0.8159]], "relaxed_in": "r²SCAN", "starting_structure": "a guess, made by putting other elements into another crystal's structure, with its cell estimated from like compounds, by learned potentials and a fit to DFT's volumes"}, "values": {"mean_charges_e": {"Fr": 0.91, "Sb": 3.07, "O": -1.29, "H": 0.61}, "mean_basin_volumes_Å3": {"Fr": 39.5, "Sb": 9.0, "O": 16.8, "H": 2.0}}, "ground_state": {"method": "r²SCAN", "program": "our DFT code", "energy_above_hull_meV_per_atom": 0, "magnetic_order": "none"}, "run_times": {"this_property": ["Our DFT code, r²SCAN single point with Bader charges (22 atoms, 150 k-points): 38 s on 16 vCPUs (Intel Xeon)."]}}